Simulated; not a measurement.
{"formula": "Ba2Cm(BO3)2Cl", "space_group": "P2_1/m", "property": "effective masses", "method": {"name": "r²SCAN without spin–orbit coupling or phonons, as the bare bands' conductivity masses, averaged over each edge's carriers at 300 K", "program": "The DFT code and BoltzTraP2 26.3.1"}, "notes": ["A carrier's mass is the harmonic mean over directions.", "The distance to the next band is the least at one k-point, among the states within 0.1 eV of the edge.", "The moments are held in their order, which a real crystal may have lost at 300 K. Another order, even of nearly the same energy, can halve or double a heavy mass.", "Values are capped at 50 mₑ. A heavier mass is only rough, and the interpolation's noise can make it far too light.", "In reality an actinide's 5f bands are much changed by spin–orbit coupling and by correlation, which are left out, so the figures for any edge that is made of them are only a rough guide.", "The remaining notes are on the crystal's structure and ground state.", "Nearly all the compounds of Cm from which the hull is built are copies of like elements' compounds, so a missing competing phase is likelier than usual.", "The gap in r²SCAN is typically 20 to 30% too narrow, by our tests.", "With spin–orbit coupling a gap in r²SCAN is usually too narrow, so it needn't be nearer the real one than the gap without.", "r²SCAN can choose the wrong magnetic order, or give one to a crystal that really has none."], "caution": "Some of these results are doubtful; see the notes after them.", "structure": {"cell": {"a": 6.533, "b": 5.361, "c": 11.484, "beta": 95.65}, "sites": [["Ba", "2e", 0.0958, 0.25, 0.2118], ["Ba", "2e", 0.3396, 0.25, 0.5718], ["Cm", "2e", 0.3455, 0.25, 0.9093], ["B", "2e", 0.6263, 0.25, 0.2814], ["B", "2e", 0.7898, 0.25, 0.9215], ["O", "2e", 0.4741, 0.25, 0.3556], ["O", "2e", 0.9876, 0.25, 0.8968], ["O", "4f", 0.2868, 0.5304, 0.7538], ["O", "4f", 0.3199, 0.5305, 0.0694], ["Cl", "2e", 0.8484, 0.25, 0.5829]], "relaxed_in": "r²SCAN", "starting_structure": "a guess, made by putting other elements into another crystal's structure, with its cell estimated from like compounds, by learned potentials and a fit to DFT's volumes"}, "values": {"electron_mass_mₑ": 0.72, "electron_masses_by_direction_mₑ": {"at 5° from [101]": 0.61, "along b": 0.69, "at 26° from [10−1]": 0.95}, "electron_density_of_states_mass_mₑ": 0.67, "effective_density_of_conduction_states_at_300_K_per_cm3": 1.4e+19, "conduction_bottom_at": "Γ", "distance_to_the_next_conduction_band_of_its_spin_eV": 0.1, "hole_mass_mₑ": 4.2, "hole_masses_by_direction_mₑ": {"along b": 2.5, "along a": 3.1, "normal to the ab plane": "over 50"}, "hole_density_of_states_mass_mₑ": 4.6, "effective_density_of_valence_states_at_300_K_per_cm3": 2.5e+20, "valence_top_at": "Γ", "distance_to_the_next_valence_band_of_its_spin_eV": 0.34}, "ground_state": {"method": "r²SCAN", "program": "dft", "energy_above_hull_meV_per_atom": 0, "magnetic_order": "antiferromagnetic"}, "notes_on_the_results": {"notes": ["Holes, whose edge lies at Γ: 2.51 mₑ along b, 3.11 along a and 39000 normal to the ab plane, with a harmonic mean of 4.16. Their density-of-states mass, with all bands and valleys, is 4.57 mₑ. At the edge's own wavevector, the next band of its spin lies 0.44 eV lower. Among the states within 0.1 eV of the edge, that vertical distance falls to about 0.34 eV."], "on_the_method": {"known_error": "We have no test on magnets or on bands as narrow as its holes', whose masses depend strongly on the functional, and whose real carriers often hop as small polarons."}}, "run_times": {"this_property": ["r²SCAN single point with band energies, 6 runs (24 atoms, 108 k-points, spin-polarised): from 40 s (bands at 1 k-point) to 4.5 min (bands at 183 k-points) on 16 vCPUs, summing to 17 min.", "BoltzTraP2, band interpolation and Boltzmann transport (24 atoms, 12 bands, 302 irreducible k-points): 5 s on 4 vCPUs (Intel Xeon).", "Together these used 4.5 vCPU-hours."]}}